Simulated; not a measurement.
{"formula": "RaB2H6", "space_group": "R3m", "property": "orbital make-up of the electronic states", "method": {"name": "r²SCAN+rVV10, with Löwdin's projections of the states", "program": "our DFT code", "known_error": "In our tests on 61 crystals, our DFT code and VASP agreed within 0.05 eV on a centre and 1 point on a share nine times in ten, but another choice of orbitals often changes a share by 10 to 60% of itself, and typically moves a centre by 0.1 eV, or by 0.3 for an early metal's d and 0.7 for a metal's p."}, "notes": ["Our DFT code projects the states on free atoms' orbitals, made orthogonal by Löwdin's method, and our own script averages over energy, so counts and shares are approximate.", "A shell's centre is the mean energy of the middle 80% of its filled states, over all its element's atoms, and its marks are the means around their 10% and 90% points. Its count includes its share of the bonds, so a formally empty shell has one too.", "Energies are from the valence-band top, and states are counted down to −12 eV, or −17 for B 2p. A shell may have gaps between its marks, so its centre is a mean and needn't be a level. Weight in a distant band can pull a mark far out, and the centre too.", "The shares of the highest filled and the lowest empty state are means over any states that are degenerate with them. Those within 0.3 eV can differ, since a flatter band nearby can outweigh that state.", "The rest of the states lies in shells that aren't named, such as most elements' outer s, or in no orbital, as between the atoms. Most metals' empty p shells aren't projected on, so their neighbours' counts and shares take in part of that weight.", "The empty d shell of Ra is projected on for the shares, and not for the counts.", "The d shell of Ra is wide enough to take in part of the neighbours' states, so its weight in the filled states can be too high.", "The values leave out spin–orbit coupling.", "The remaining notes are on the crystal's structure and ground state.", "Nearly all the compounds of Ra from which the hull is built are copies of like elements' compounds, so a missing competing phase is likelier than usual.", "The gap in r²SCAN+rVV10 is typically 20 to 30% too narrow, by our tests."], "structure": {"cell": {"a": 5.067, "c": 14.058}, "sites": [["Ra", "3a", 0, 0, 0], ["B", "3a", 0, 0, 0.2583], ["B", "3a", 0, 0, 0.3859], ["H", "9b", 0.129, 0.871, 0.4214], ["H", "9b", 0.1296, 0.8704, 0.2245]], "relaxed_in": "r²SCAN+rVV10", "starting_structure": "a guess, made by putting other elements into another crystal's structure, with its cell estimated from like compounds, by learned potentials and a fit to DFT's volumes"}, "values": {"filled_shells": {"B 2p": {"electrons_per_atom": 2.9, "centre_eV": -2.12, "lower_mark_eV": -5.6, "upper_mark_eV": -0.4}, "H 1s": {"electrons_per_atom": 1.0, "centre_eV": -3.6, "lower_mark_eV": -8.2, "upper_mark_eV": -1.2}}, "shares_within_0.3_eV_of_the_valence_band_top_percent": {"B 2p": 79, "H 1s": 17, "Ra 6d": 2, "the rest": 3}, "shares_within_0.3_eV_of_the_conduction_band_bottom_percent": {"Ra 6d": 65, "B 2p": 14, "H 1s": 4, "the rest": 17}, "shares_of_the_highest_filled_state_percent": {"B 2p": 81, "H 1s": 17, "the rest": 2}, "shares_of_the_lowest_empty_state_percent": {"Ra 6d": 80, "B 2p": 14, "H 1s": 2, "the rest": 4}}, "ground_state": {"method": "r²SCAN+rVV10", "program": "our DFT code", "energy_above_hull_meV_per_atom": 32, "magnetic_order": "none"}, "run_times": {"this_property": ["Our DFT code, r²SCAN+rVV10 single point with density of states, 2 runs (9 atoms, 6×6×6 k-mesh, 13×13×13 k-mesh for the density of states): 9 to 18 s each on 16 vCPUs (Intel Xeon).", "Of these, the runs added for the analysis of the shells (methods run: r²SCAN+rVV10) used 4.8 vCPU-minutes.", "Of these, the runs added for the analysis of the band edges (methods run: r²SCAN+rVV10) used 2.4 vCPU-minutes.", "A calculation may also rest on runs that weren't added for it."]}}